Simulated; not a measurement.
{"subject": "Diffusion of C along the Σ9 (114)[1-10] symmetric tilt boundary of Rh (fcc)", "series": ["Solutes and the host's own atoms diffusing along the Σ9 (114)[1-10] symmetric tilt boundary of Rh (fcc), in which the moving element changes", "Diffusion of C along grain boundaries of Rh (fcc), in which the boundary changes", "Diffusion of C along the Σ9 (114)[1-10] symmetric tilt boundary of metals, in which the host changes"], "method": "Plane-wave PAW r²SCAN, at a cutoff of 450 eV, with no spin–orbit coupling, zero-point energy, tunnelling or entropy. The periodic cell has 216 sites and one defect, 10.7 Å from its images. Its size is fixed, as are the atoms at its second boundary, 12.3 Å away. The perfect crystal's cell has 108 sites, and meshes that are about as dense. A learned potential proposed the defect's forms and the hops between them, some of several atoms at once, within about 4.5 Å of the boundary. An optimiser of ours then relaxed on r²SCAN's forces the forms that might be lowest, and the forms and saddles of the lowest routes, aiming at 0.03 eV/Å, on 4 k-points and with a Gaussian smearing of 0.25 eV. Those runs had no spin. Hops in which atoms pass from site to site in a ring round the cell were left out. Each relaxed hop was traced from end to end, in steps that move no atom by more than about 1 Å, so a short one may have no points but its ends and its top. No frequencies were calculated. Each energy is a single point on 20 k-points, with a search for lower electronic states, extrapolated from a smearing of 0.15 eV. There the program solves a few k-points and interpolates to the rest, and the search's trials take a coarser mesh. The other methods are such single points on r²SCAN's deciding structures, on 20 k-points, scaled to their own volume of Rh: PBEsol (390 eV, lengths × 0.9943) and RPBE (390 eV, lengths × 1.0142). Lengths, charges and moments are r²SCAN's. A route is a chain of hops that carries C on without end, at least partly along the named direction, and its migration barrier is its highest point over that defect's lowest form. Each activation energy counts from the lowest state in its own cell, so where the boundary binds the mover it can have a higher one than the crystal and still carry more. An activation energy adds the cost of forming that defect from the lowest state of C in the same cell, with the host's atoms taken from or given to the perfect crystal. C was made to travel only as an interstitial.", "known_errors": "In random cases without a gap, a second search, twice as hard and on another potential, changed the easiest direction's value by 0.03 eV on average (2% of the mean value), and by over 0.1 eV in 4 of 32, and the other direction's by 0.02 eV on average (1% of the mean value), and by over 0.1 eV in 3 of 32. In tests, mostly of metals' grain boundaries, a new search in a cell of about twice the area changed the easiest direction's value by 0.15 eV on average (8% of the mean value), and by over 0.1 eV in 7 of 12, and the other direction's by 0.13 eV on average (6% of the mean value), and by over 0.1 eV in 3 of 11. One ordered boundary or interface at 0 K isn't a real one, which is more disordered and has many routes.", "lab_check": "This sort missed its lab check, of activation energies in metals. Differences between guests in one metal were off by 0.41 eV, or 148% of their measured size. Differences between metals' self-diffusion were off by 0.50 eV, or 54% of their measured size. Most guests' measurements are of the triple product, which includes segregation, and were compared with the route's top over the guest in the perfect crystal. The median of three of our higher-energy boundaries stood for a polycrystal. Each was taken in its easiest direction, though a real polycrystal needs the harder ones too.", "clean_boundary": {"method": "r²SCAN", "crystal": "fcc", "sigma": 9, "disorientation_deg": 38.94, "energy_J_m2": 1.258, "excess_volume_A": 0.16, "work_of_separation_J_m2": 4.35, "roomiest_hole_radius_A": 2.01, "roomiest_hole_radius_in_the_bulk_A": 1.9, "repeat_in_coincidence_cells": 1, "found_by": "A search of 1,774 trials on interatomic potentials, ranked by the learned PET-MAD, varied the grains' slide, the boundary's number of atoms and its repeat, at the crystal's composition. r²SCAN relaxed the lowest candidates, and this is the lowest of those that ended soundly, or the simplest that ties with it. Another form lies within 3% of its energy."}, "in_the_perfect_crystal": [{"defect": "C on a site", "searched": {"PET-MAD": {"starts": 5, "forms": 1}, "r²SCAN": {"forms": 1}}, "forms": [{"form": "A", "C": {"neighbours_A": {"Rh": [1.96, 1.96, 1.96, 1.96, 2.0]}, "next_atom_beyond_those_A": 3.29, "Voronoi_volume_A3": 10.8, "from_the_nearest_Rh_site_A": 1.86, "Bader_charge_e": -0.52}, "over_the_lowest_form_eV": {"r²SCAN": 0.0}}], "lowest_form_over_the_lowest_state_of_C_here_eV": {"r²SCAN": 1.31, "PBEsol": 1.56, "RPBE": 1.27}}, {"defect": "C as an interstitial", "searched": {"PET-MAD": {"starts": 23, "forms": 2, "paths": 8}, "r²SCAN": {"forms": 2, "paths": 1}}, "forms": [{"form": "A", "C": {"neighbours_A": {"Rh": [2.0, 2.0, 2.0, 2.0, 2.0, 2.0]}, "next_atom_beyond_those_A": 3.34, "Voronoi_volume_A3": 8.0, "Bader_charge_e": -0.59}, "over_the_lowest_form_eV": {"r²SCAN": 0.0}}, {"form": "B", "C": {"neighbours_A": {"Rh": [1.86, 1.86, 1.86, 1.86]}, "next_atom_beyond_those_A": 3.18, "Voronoi_volume_A3": 9.7, "Bader_charge_e": -0.39}, "over_the_lowest_form_eV": {"r²SCAN": 1.24}}], "lowest_form_over_the_lowest_state_of_C_here_eV": {"r²SCAN": 0.0, "PBEsol": 0.0, "RPBE": 0.0}, "main_hops": [{"hop": 1, "between_forms": ["A", "B"], "atoms_that_move_A": [["C", 1.64]], "C_at_the_top": {"neighbours_A": {"Rh": [1.82, 1.82, 1.82]}, "next_atom_beyond_those_A": 2.25, "Voronoi_volume_A3": 9.2, "Bader_charge_e": -0.42}, "top_over_its_two_ends_eV": {"r²SCAN": [1.61, 0.37]}, "top_over_the_lowest_form_eV": {"r²SCAN": 1.61}}], "lowest_route_in_any_direction": {"hops_in_a_repeat": 2, "repeat_A": 2.69, "highest_hop": 1, "migration_barrier_eV": {"r²SCAN": 1.61, "PBEsol": 1.82, "RPBE": 1.54}}}], "at_the_boundary": [{"defect": "C on a site", "searched": {"PET-MAD": {"starts": 26, "forms": 12}, "r²SCAN": {"forms": 1}}, "forms": [{"form": "A", "C": {"height_A": 0.87, "neighbours_A": {"Rh": [1.97, 1.97, 2.01, 2.02, 2.02]}, "next_atom_beyond_those_A": 3.29, "Voronoi_volume_A3": 11.0, "from_the_nearest_Rh_site_A": 1.81, "Bader_charge_e": -0.52}, "over_the_lowest_form_eV": {"r²SCAN": 0.0}}], "lowest_form_over_the_lowest_state_of_C_here_eV": {"r²SCAN": 1.17, "PBEsol": 1.4, "RPBE": 1.15}}, {"defect": "C as an interstitial", "searched": {"PET-MAD": {"starts": 84, "forms": 27, "paths": 305}, "r²SCAN": {"forms": 13, "paths": 11, "further_tops_looked_at": 14}}, "forms": [{"form": "A", "C": {"height_A": 2.73, "neighbours_A": {"Rh": [1.98, 1.98, 2.04, 2.05, 2.05, 2.07]}, "next_atom_beyond_those_A": 3.31, "Voronoi_volume_A3": 8.4, "Bader_charge_e": -0.59}, "over_the_lowest_form_eV": {"r²SCAN": 0.0}}, {"form": "B", "C": {"height_A": 1.97, "neighbours_A": {"Rh": [1.96, 1.97, 2.03, 2.06, 2.09, 2.1]}, "next_atom_beyond_those_A": 3.3, "Voronoi_volume_A3": 8.6, "Bader_charge_e": -0.59}, "over_the_lowest_form_eV": {"r²SCAN": 0.06}}, {"form": "C", "C": {"height_A": 3.91, "neighbours_A": {"Rh": [1.97, 1.98, 1.98, 1.99, 1.99, 2.39]}, "next_atom_beyond_those_A": 3.12, "Voronoi_volume_A3": 8.5, "Bader_charge_e": -0.56}, "over_the_lowest_form_eV": {"r²SCAN": 0.09}}, {"form": "D", "C": {"height_A": 3.05, "neighbours_A": {"Rh": [1.88, 1.88, 1.91, 1.92]}, "next_atom_beyond_those_A": 3.08, "Voronoi_volume_A3": 10.3, "Bader_charge_e": -0.41}, "over_the_lowest_form_eV": {"r²SCAN": 0.23}}, {"form": "E", "C": {"height_A": 1.49, "neighbours_A": {"Rh": [1.97, 1.97, 2.0, 2.0, 2.01, 2.12]}, "next_atom_beyond_those_A": 3.32, "Voronoi_volume_A3": 8.3, "Bader_charge_e": -0.58}, "over_the_lowest_form_eV": {"r²SCAN": 0.63}}, {"form": "F", "C": {"height_A": 0.16, "neighbours_A": {"Rh": [1.88, 1.93, 1.93, 1.98, 2.27]}, "next_atom_beyond_those_A": 3.01, "Voronoi_volume_A3": 9.6, "Bader_charge_e": -0.47}, "over_the_lowest_form_eV": {"r²SCAN": 0.65}}, {"form": "G", "C": {"height_A": 0.69, "neighbours_A": {"Rh": [1.86, 1.92, 1.92, 1.92]}, "next_atom_beyond_those_A": 2.63, "Voronoi_volume_A3": 9.7, "Bader_charge_e": -0.44}, "over_the_lowest_form_eV": {"r²SCAN": 0.68}}, {"form": "H", "C": {"height_A": 1.81, "neighbours_A": {"Rh": [1.85, 1.9, 1.9, 1.95]}, "next_atom_beyond_those_A": 2.59, "Voronoi_volume_A3": 9.9, "Bader_charge_e": -0.43}, "over_the_lowest_form_eV": {"r²SCAN": 0.75}}], "lowest_form_over_the_lowest_state_of_C_here_eV": {"r²SCAN": 0.0, "PBEsol": 0.0, "RPBE": 0.0}, "main_hops": [{"hop": 1, "between_forms": ["D", "C"], "atoms_that_move_A": [["C", 1.62]], "C_at_the_top": {"height_A": 3.37, "neighbours_A": {"Rh": [1.83, 1.88, 1.89]}, "next_atom_beyond_those_A": 2.35, "Voronoi_volume_A3": 9.6, "Bader_charge_e": -0.46}, "top_over_its_two_ends_eV": {"r²SCAN": [0.55, 0.69]}, "top_over_the_lowest_form_eV": {"r²SCAN": 0.78}}, {"hop": 2, "between_forms": ["H", "G"], "atoms_that_move_A": [["C", 2.14]], "C_at_the_top": {"height_A": 0.99, "neighbours_A": {"Rh": [1.85, 1.89, 1.9, 2.16, 2.37]}, "next_atom_beyond_those_A": 2.79, "Voronoi_volume_A3": 9.4, "Bader_charge_e": -0.47}, "top_over_its_two_ends_eV": {"r²SCAN": [0.25, 0.32]}, "top_over_the_lowest_form_eV": {"r²SCAN": 1.0}}, {"hop": 3, "between_forms": ["E", "F"], "atoms_that_move_A": [["C", 1.89]], "C_at_the_top": {"height_A": 0.01, "neighbours_A": {"Rh": [1.85, 1.89, 1.91]}, "next_atom_beyond_those_A": 2.36, "Voronoi_volume_A3": 9.5, "Bader_charge_e": -0.48}, "top_over_its_two_ends_eV": {"r²SCAN": [0.39, 0.37]}, "top_over_the_lowest_form_eV": {"r²SCAN": 1.02}}, {"hop": 4, "between_forms": ["F", "G"], "atoms_that_move_A": [["C", 2.14]], "C_at_the_top": {"height_A": 0.3, "neighbours_A": {"Rh": [1.82, 1.85, 1.85, 2.04]}, "next_atom_beyond_those_A": 2.68, "Voronoi_volume_A3": 9.8, "Bader_charge_e": -0.43}, "top_over_its_two_ends_eV": {"r²SCAN": [1.24, 1.22]}, "top_over_the_lowest_form_eV": {"r²SCAN": 1.9}}, {"hop": 5, "between_forms": ["H", "E"], "atoms_that_move_A": [["C", 1.87]], "C_at_the_top": {"height_A": 1.83, "neighbours_A": {"Rh": [1.82, 1.85, 1.85]}, "next_atom_beyond_those_A": 2.44, "Voronoi_volume_A3": 9.5, "Bader_charge_e": -0.44}, "top_over_its_two_ends_eV": {"r²SCAN": [1.15, 1.27]}, "top_over_the_lowest_form_eV": {"r²SCAN": 1.9}}], "lowest_route_along_[1-10]": {"hops_in_a_repeat": 2, "repeat_A": {"[1-10]": 2.69, "[22-1]": 0.0}, "highest_hop": 1, "migration_barrier_eV": {"r²SCAN": 0.78, "PBEsol": 0.91, "RPBE": 0.77}}, "lowest_route_along_[22-1]": {"hops_in_a_repeat": 8, "repeat_A": {"[1-10]": 2.69, "[22-1]": 11.4}, "highest_hop": 5, "migration_barrier_eV": {"r²SCAN": 1.9, "PBEsol": 2.2, "RPBE": 1.79}}}], "result": {"in the perfect crystal": {"carried_in_r²SCAN_by": "C as an interstitial", "activation_energy_eV": {"r²SCAN": 1.61, "PBEsol": 1.82, "RPBE": 1.54}}, "along [1-10]": {"carried_in_r²SCAN_by": "C as an interstitial", "activation_energy_eV": {"r²SCAN": 0.78, "PBEsol": 0.91, "RPBE": 0.77}}, "along [22-1]": {"carried_in_r²SCAN_by": "C as an interstitial", "activation_energy_eV": {"r²SCAN": 1.9, "PBEsol": 2.2, "RPBE": 1.79}}, "segregation_energy_eV_negative_if_bound": {"r²SCAN": -0.55, "PBEsol": -0.55, "RPBE": -0.45}, "easiest_top_over_the_lowest_state_in_the_perfect_crystal_eV": {"r²SCAN": 0.23, "PBEsol": 0.36, "RPBE": 0.32}, "easiest_direction_less_the_perfect_crystal_eV": {"r²SCAN": -0.83, "PBEsol": -0.9, "RPBE": -0.77}, "agreement": "The methods agree on the sign. In r²SCAN, PBEsol and RPBE the activation energy is lower along the boundary. They span 0.13 eV, or 14% of the largest.", "with_the_segregation_energy_counted": {"about": "That difference plus the segregation energy is the change in the activation energy of the flux of C, while it's dilute and in equilibrium with the perfect crystal. A strongly bound one soon fills its sites, and then gains less.", "easiest_direction_less_the_perfect_crystal_eV": {"r²SCAN": -1.38, "PBEsol": -1.46, "RPBE": -1.22}, "agreement": "The methods agree on the sign. In r²SCAN, PBEsol and RPBE that flux has a lower activation energy along the boundary. They span 0.24 eV, or 16% of the largest."}, "log10_rates": {"about": "The common logarithm of (kT/h) exp(−E/kT), per second, with that activation energy as E. The prefactor is assumed, and entropies and correlation are left out, so it may be off by a few powers of ten.", "at_100_C": {"easiest direction": {"r²SCAN": 2.4, "PBEsol": 0.6, "RPBE": 2.5, "spread": 1.9}, "perfect crystal": {"r²SCAN": -8.9, "PBEsol": -11.7, "RPBE": -7.9, "spread": 3.8}}, "at_400_C": {"easiest direction": {"r²SCAN": 7.3, "PBEsol": 6.3, "RPBE": 7.4, "spread": 1.1}, "perfect crystal": {"r²SCAN": 1.1, "PBEsol": -0.5, "RPBE": 1.6, "spread": 2.1}}}}, "structures": {"of": "C as an interstitial, at the boundary, relaxed in r²SCAN", "cell_A": [[10.7498, 0.0, 0.0], [5.3749, 11.4019, 0.0], [0.0, 0.0, 24.5042]], "boundary_at_z_A": 12.25, "symbols": "Rh Rh Rh Rh Rh Rh Rh Rh Rh Rh Rh Rh Rh Rh Rh Rh Rh Rh Rh Rh Rh Rh Rh Rh Rh Rh Rh Rh Rh Rh Rh Rh Rh Rh Rh Rh Rh Rh Rh Rh Rh Rh Rh Rh Rh Rh Rh Rh Rh Rh Rh Rh Rh Rh Rh Rh Rh Rh Rh Rh Rh Rh Rh Rh Rh Rh Rh Rh Rh Rh Rh Rh Rh Rh Rh Rh Rh Rh Rh Rh Rh Rh Rh Rh Rh Rh Rh Rh Rh Rh Rh Rh Rh Rh Rh Rh Rh Rh Rh Rh Rh Rh Rh Rh Rh Rh Rh Rh Rh Rh Rh Rh Rh Rh Rh Rh Rh Rh Rh Rh Rh Rh Rh Rh Rh Rh Rh Rh Rh Rh Rh Rh Rh Rh Rh Rh Rh Rh Rh Rh Rh Rh Rh Rh Rh Rh Rh Rh Rh Rh Rh Rh Rh Rh Rh Rh Rh Rh Rh Rh Rh Rh Rh Rh Rh Rh Rh Rh Rh Rh Rh Rh Rh Rh Rh Rh Rh Rh Rh Rh Rh Rh Rh Rh Rh Rh Rh Rh Rh Rh Rh Rh Rh Rh Rh Rh Rh Rh Rh Rh Rh Rh Rh Rh Rh Rh Rh Rh Rh Rh Rh Rh Rh Rh Rh Rh C", "lowest_form_A": [[0.67, 2.84, 0.06], [0.67, 10.68, 0.66], [0.67, 6.33, 1.08], [2.02, 1.38, 1.73], [0.67, 7.08, 22.78], [2.02, 0.63, 23.42], [2.02, 4.98, 23.85], [2.02, 8.54, 24.44], [3.36, 2.84, 0.06], [3.36, 10.68, 0.66], [3.36, 6.33, 1.08], [4.7, 1.38, 1.73], [3.36, 7.08, 22.78], [4.7, 0.63, 23.42], [4.7, 4.98, 23.85], [4.7, 8.54, 24.44], [6.05, 2.84, 0.06], [6.05, 10.68, 0.66], [6.05, 6.33, 1.08], [7.39, 1.38, 1.73], [6.05, 7.08, 22.78], [7.39, 0.63, 23.42], [7.39, 4.98, 23.85], [7.39, 8.54, 24.44], [8.73, 2.84, 0.06], [8.73, 10.68, 0.66], [8.73, 6.33, 1.08], [10.08, 1.38, 1.73], [8.73, 7.08, 22.78], [10.08, 0.63, 23.42], [10.08, 4.98, 23.85], [10.08, 8.54, 24.44], [2.02, 4.12, 2.22], [0.67, 8.62, 2.24], [0.67, 11.06, 3.19], [2.02, 6.62, 3.37], [0.67, 2.27, 3.84], [2.01, 9.16, 4.44], [0.67, 4.73, 4.64], [2.02, 0.38, 5.32], [0.67, 7.23, 5.63], [2.02, 2.86, 6.12], [0.67, 9.87, 6.62], [2.02, 5.33, 6.92], [0.67, 1.01, 7.55], [2.02, 7.94, 7.81], [0.67, 3.5, 8.38], [2.01, 10.48, 8.89], [0.67, 6.06, 9.06], [0.67, 8.48, 10.03], [2.08, 1.68, 10.07], [2.01, 4.34, 10.53], [0.67, 10.79, 11.18], [0.67, 6.42, 11.61], [0.67, 2.89, 12.23], [2.02, 8.55, 12.34], [2.02, 0.73, 12.93], [2.02, 5.09, 13.35], [0.67, 10.04, 13.98], [0.67, 7.29, 14.48], [2.02, 2.78, 14.51], [2.02, 0.34, 15.46], [0.67, 4.79, 15.64], [2.02, 9.14, 16.1], [0.67, 2.24, 16.71], [2.02, 6.68, 16.92], [0.67, 11.03, 17.59], [2.02, 4.18, 17.89], [0.67, 8.56, 18.39], [2.02, 1.52, 18.89], [0.67, 6.08, 19.18], [2.02, 10.43, 19.86], [0.67, 3.46, 20.07], [2.01, 7.97, 20.67], [0.67, 0.92, 21.14], [2.02, 5.36, 21.31], [2.02, 2.92, 22.27], [0.67, 9.82, 22.29], [4.7, 4.12, 2.22], [3.36, 8.62, 2.24], [3.36, 11.06, 3.19], [4.7, 6.62, 3.37], [3.36, 2.27, 3.84], [4.7, 9.16, 4.43], [3.36, 4.73, 4.65], [4.71, 0.38, 5.32], [3.36, 7.23, 5.62], [4.71, 2.85, 6.12], [3.36, 9.88, 6.62], [4.7, 5.32, 6.92], [3.39, 0.98, 7.57], [4.7, 7.93, 7.81], [3.36, 3.44, 8.4], [4.66, 10.44, 8.86], [3.36, 6.04, 9.05], [3.36, 8.46, 10.03], [4.72, 1.57, 10.03], [4.7, 4.32, 10.52], [3.33, 10.74, 11.22], [3.36, 6.41, 11.6], [3.36, 2.88, 12.23], [4.7, 8.54, 12.35], [4.7, 0.74, 12.92], [4.7, 5.08, 13.35], [3.36, 10.03, 13.99], [3.36, 7.28, 14.49], [4.71, 2.78, 14.52], [4.7, 0.35, 15.46], [3.36, 4.79, 15.64], [4.7, 9.14, 16.11], [3.36, 2.24, 16.71], [4.7, 6.68, 16.92], [3.36, 11.03, 17.59], [4.7, 4.18, 17.89], [3.36, 8.56, 18.39], [4.7, 1.52, 18.89], [3.36, 6.08, 19.19], [4.7, 10.43, 19.86], [3.36, 3.46, 20.07], [4.7, 7.97, 20.67], [3.36, 0.92, 21.14], [4.7, 5.36, 21.31], [4.7, 2.92, 22.27], [3.36, 9.82, 22.29], [7.39, 4.12, 2.22], [6.05, 8.62, 2.24], [6.05, 11.06, 3.19], [7.39, 6.62, 3.37], [6.05, 2.27, 3.84], [7.39, 9.16, 4.43], [6.05, 4.73, 4.65], [7.38, 0.38, 5.32], [6.05, 7.23, 5.62], [7.39, 2.85, 6.12], [6.05, 9.85, 6.59], [7.39, 5.32, 6.92], [6.05, 0.97, 7.6], [7.39, 7.93, 7.81], [6.05, 3.43, 8.4], [7.44, 10.44, 8.86], [6.05, 6.02, 9.05], [6.05, 8.42, 10.03], [7.38, 1.57, 10.04], [7.39, 4.31, 10.52], [6.05, 10.71, 11.25], [6.05, 6.4, 11.6], [6.05, 2.87, 12.21], [7.39, 8.53, 12.35], [7.39, 0.74, 12.92], [7.39, 5.08, 13.35], [6.05, 10.03, 14.0], [6.05, 7.28, 14.5], [7.39, 2.78, 14.52], [7.39, 0.35, 15.46], [6.05, 4.79, 15.64], [7.39, 9.14, 16.11], [6.05, 2.24, 16.71], [7.39, 6.68, 16.92], [6.05, 11.03, 17.59], [7.39, 4.18, 17.89], [6.05, 8.56, 18.39], [7.39, 1.52, 18.89], [6.05, 6.08, 19.18], [7.39, 10.43, 19.86], [6.05, 3.46, 20.07], [7.39, 7.97, 20.67], [6.05, 0.92, 21.14], [7.39, 5.36, 21.31], [7.39, 2.92, 22.27], [6.05, 9.82, 22.29], [10.08, 4.12, 2.22], [8.74, 8.62, 2.24], [8.74, 11.06, 3.19], [10.08, 6.62, 3.37], [8.73, 2.27, 3.84], [10.08, 9.16, 4.44], [8.73, 4.73, 4.65], [10.07, 0.38, 5.32], [8.74, 7.23, 5.62], [10.07, 2.86, 6.12], [8.74, 9.88, 6.61], [10.08, 5.33, 6.92], [8.7, 0.98, 7.57], [10.08, 7.94, 7.81], [8.73, 3.44, 8.4], [10.08, 10.48, 8.89], [8.73, 6.04, 9.05], [8.74, 8.46, 10.03], [10.02, 1.68, 10.06], [10.08, 4.34, 10.53], [8.77, 10.74, 11.22], [8.74, 6.41, 11.6], [8.74, 2.88, 12.22], [10.08, 8.55, 12.34], [10.07, 0.73, 12.93], [10.08, 5.09, 13.35], [8.74, 10.03, 13.99], [8.73, 7.28, 14.49], [10.08, 2.78, 14.52], [10.08, 0.34, 15.46], [8.74, 4.79, 15.64], [10.08, 9.14, 16.1], [8.73, 2.24, 16.71], [10.08, 6.68, 16.92], [8.73, 11.03, 17.59], [10.08, 4.18, 17.89], [8.74, 8.56, 18.39], [10.08, 1.52, 18.89], [8.74, 6.08, 19.19], [10.08, 10.43, 19.86], [8.73, 3.46, 20.07], [10.08, 7.97, 20.67], [8.73, 0.92, 21.14], [10.08, 5.36, 21.31], [10.08, 2.92, 22.27], [8.73, 9.82, 22.29], [0.68, 0.39, 9.52]], "top_of_the_easiest_route_A": [[0.67, 2.84, 0.06], [0.67, 10.68, 0.66], [0.67, 6.33, 1.08], [2.02, 1.38, 1.73], [0.67, 7.08, 22.78], [2.02, 0.63, 23.42], [2.02, 4.98, 23.85], [2.02, 8.54, 24.44], [3.36, 2.84, 0.06], [3.36, 10.68, 0.66], [3.36, 6.33, 1.08], [4.7, 1.38, 1.73], [3.36, 7.08, 22.78], [4.7, 0.63, 23.42], [4.7, 4.98, 23.85], [4.7, 8.54, 24.44], [6.05, 2.84, 0.06], [6.05, 10.68, 0.66], [6.05, 6.33, 1.08], [7.39, 1.38, 1.73], [6.05, 7.08, 22.78], [7.39, 0.63, 23.42], [7.39, 4.98, 23.85], [7.39, 8.54, 24.44], [8.73, 2.84, 0.06], [8.73, 10.68, 0.66], [8.73, 6.33, 1.08], [10.08, 1.38, 1.73], [8.73, 7.08, 22.78], [10.08, 0.63, 23.42], [10.08, 4.98, 23.85], [10.08, 8.54, 24.44], [2.01, 4.12, 2.22], [0.67, 8.62, 2.24], [0.67, 11.06, 3.19], [2.01, 6.62, 3.37], [0.67, 2.27, 3.84], [2.01, 9.16, 4.43], [0.66, 4.73, 4.64], [2.01, 0.38, 5.32], [0.66, 7.22, 5.61], [2.0, 2.86, 6.11], [0.66, 9.88, 6.61], [2.0, 5.32, 6.91], [0.66, 0.98, 7.58], [2.0, 7.94, 7.78], [0.66, 3.44, 8.4], [2.0, 10.49, 8.85], [0.66, 6.05, 9.04], [0.64, 8.49, 9.98], [2.0, 1.58, 9.99], [2.0, 4.32, 10.51], [0.65, 10.81, 11.13], [0.65, 6.44, 11.59], [0.65, 2.8, 12.15], [1.98, 8.64, 12.21], [2.0, 0.68, 12.92], [1.97, 4.93, 13.21], [0.66, 10.0, 13.98], [0.52, 7.29, 14.47], [2.0, 2.74, 14.48], [2.01, 0.32, 15.46], [0.67, 4.78, 15.59], [2.01, 9.13, 16.11], [0.68, 2.24, 16.69], [2.02, 6.66, 16.91], [0.68, 11.02, 17.58], [2.02, 4.18, 17.87], [0.67, 8.55, 18.39], [2.03, 1.55, 18.89], [0.68, 6.07, 19.18], [2.02, 10.43, 19.86], [0.67, 3.47, 20.06], [2.02, 7.97, 20.67], [0.68, 0.93, 21.13], [2.01, 5.36, 21.31], [2.02, 2.92, 22.27], [0.67, 9.82, 22.28], [4.7, 4.12, 2.22], [3.35, 8.62, 2.24], [3.35, 11.06, 3.19], [4.7, 6.62, 3.37], [3.35, 2.27, 3.84], [4.7, 9.17, 4.43], [3.35, 4.73, 4.64], [4.7, 0.38, 5.32], [3.35, 7.22, 5.61], [4.7, 2.86, 6.11], [3.35, 9.88, 6.61], [4.7, 5.32, 6.91], [3.35, 0.98, 7.58], [4.7, 7.94, 7.79], [3.34, 3.44, 8.39], [4.69, 10.49, 8.85], [3.34, 6.04, 9.01], [3.35, 8.49, 9.96], [4.68, 1.59, 10.0], [4.69, 4.32, 10.51], [3.34, 10.8, 11.13], [3.35, 6.41, 11.53], [3.34, 2.81, 12.15], [4.68, 8.6, 12.26], [4.69, 0.69, 12.92], [4.68, 5.0, 13.27], [3.34, 10.02, 13.96], [3.08, 7.15, 14.07], [4.7, 2.75, 14.48], [4.7, 0.32, 15.45], [3.34, 4.75, 15.58], [4.74, 9.23, 16.17], [3.36, 2.22, 16.69], [4.75, 6.61, 16.99], [3.37, 11.04, 17.6], [4.71, 4.16, 17.89], [3.35, 8.56, 18.43], [4.71, 1.52, 18.88], [3.37, 6.07, 19.2], [4.71, 10.43, 19.87], [3.36, 3.46, 20.07], [4.71, 7.97, 20.67], [3.37, 0.92, 21.14], [4.71, 5.36, 21.32], [4.7, 2.92, 22.27], [3.36, 9.82, 22.29], [7.39, 4.12, 2.22], [6.04, 8.62, 2.23], [6.04, 11.06, 3.19], [7.38, 6.62, 3.36], [6.04, 2.27, 3.84], [7.38, 9.16, 4.43], [6.04, 4.73, 4.64], [7.38, 0.38, 5.32], [6.04, 7.22, 5.61], [7.38, 2.85, 6.12], [6.04, 9.88, 6.61], [7.38, 5.32, 6.92], [6.04, 0.98, 7.58], [7.38, 7.94, 7.79], [6.03, 3.44, 8.4], [7.38, 10.49, 8.86], [6.04, 6.05, 9.05], [6.04, 8.49, 9.99], [7.37, 1.59, 10.0], [7.38, 4.33, 10.52], [6.03, 10.79, 11.15], [6.02, 6.43, 11.59], [6.03, 2.82, 12.16], [7.36, 8.57, 12.3], [7.38, 0.7, 12.91], [7.37, 5.07, 13.32], [6.04, 10.02, 13.97], [5.93, 7.26, 14.43], [7.38, 2.77, 14.48], [7.39, 0.33, 15.45], [6.04, 4.75, 15.6], [7.4, 9.13, 16.12], [6.04, 2.23, 16.69], [7.4, 6.66, 16.92], [6.07, 11.06, 17.63], [7.39, 4.17, 17.88], [6.08, 8.57, 18.43], [7.39, 1.53, 18.88], [6.08, 6.08, 19.24], [7.4, 10.43, 19.87], [6.05, 3.46, 20.07], [7.4, 7.97, 20.67], [6.05, 0.92, 21.13], [7.4, 5.35, 21.33], [7.39, 2.92, 22.27], [6.05, 9.83, 22.29], [10.07, 4.12, 2.22], [8.73, 8.62, 2.23], [8.73, 11.06, 3.19], [10.07, 6.62, 3.36], [8.73, 2.27, 3.84], [10.07, 9.17, 4.43], [8.73, 4.73, 4.64], [10.07, 0.38, 5.32], [8.72, 7.22, 5.61], [10.07, 2.86, 6.12], [8.72, 9.88, 6.61], [10.06, 5.33, 6.92], [8.72, 0.98, 7.58], [10.06, 7.94, 7.79], [8.72, 3.44, 8.4], [10.06, 10.49, 8.85], [8.72, 6.05, 9.05], [8.72, 8.49, 9.99], [10.06, 1.58, 10.0], [10.06, 4.33, 10.53], [8.72, 10.78, 11.15], [8.71, 6.43, 11.59], [8.72, 2.84, 12.17], [10.05, 8.58, 12.29], [10.06, 0.7, 12.92], [10.04, 5.06, 13.31], [8.72, 10.0, 13.99], [8.63, 7.27, 14.46], [10.07, 2.77, 14.48], [10.08, 0.34, 15.46], [8.73, 4.78, 15.62], [10.08, 9.13, 16.11], [8.73, 2.23, 16.69], [10.08, 6.67, 16.9], [8.74, 11.02, 17.59], [10.08, 4.18, 17.87], [8.75, 8.55, 18.39], [10.08, 1.54, 18.88], [8.74, 6.07, 19.18], [10.09, 10.42, 19.86], [8.74, 3.47, 20.06], [10.08, 7.96, 20.67], [8.74, 0.92, 21.13], [10.09, 5.36, 21.31], [10.08, 2.92, 22.26], [8.74, 9.82, 22.28], [3.94, 7.62, 15.62]]}, "run_times": ["search for forms and paths on the learned potential PET-MAD, 18 runs (108 to 217 atoms): 3 to 2,503 s each on 8 vCPUs (AMD EPYC, Intel Xeon).", "search for forms and paths on the learned potential PET-MAD (217 atoms): 4,521 s on 16 vCPUs (AMD EPYC).", "r²SCAN relaxations of forms, paths and saddles in the DFT code, 32 runs (216 to 217 atoms): 187 to 4,562 s each on 16 vCPUs (AMD EPYC, Intel Xeon).", "r²SCAN single point, with a search for lower electronic states, in the DFT code, 14 runs (216 to 217 atoms): 84 to 104 s each on one H100.", "PBEsol stresses of the perfect crystal, for its lattice, in the DFT code (1 atoms): 6 s on 16 vCPUs (AMD EPYC).", "PBEsol single point, with a search for lower electronic states, in the DFT code, 7 runs (216 to 217 atoms): 36 to 50 s each on one H100.", "RPBE stresses of the perfect crystal, for its lattice, in the DFT code (1 atoms): 5 s on 16 vCPUs (AMD EPYC).", "RPBE single point, with a search for lower electronic states, in the DFT code, 7 runs (216 to 217 atoms): 40 to 49 s each on one H100.", "r²SCAN single point, with a search for lower electronic states, in the DFT code, 2 runs (108 to 216 atoms): 39 to 89 s each on one H200.", "r²SCAN relaxations of forms, paths and saddles in the DFT code, 4 runs (108 to 109 atoms): 269 to 455 s each on 8 vCPUs (AMD EPYC, Intel Xeon).", "r²SCAN single point, with a search for lower electronic states, in the DFT code, 4 runs (108 to 109 atoms): 342 to 767 s each on 16 vCPUs (AMD EPYC, Intel Xeon, Intel Xeon Platinum 8375C).", "PBEsol single point, with a search for lower electronic states, in the DFT code, 3 runs (108 to 109 atoms): 207 to 558 s each on 16 vCPUs (AMD EPYC 9755, Intel Xeon, Intel Xeon 6975P-C).", "RPBE single point, with a search for lower electronic states, in the DFT code, 3 runs (108 to 109 atoms): 138 to 260 s each on 16 vCPUs (AMD EPYC, AMD EPYC 9R45).", "PBEsol single point, with a search for lower electronic states, in the DFT code (108 atoms): 25 s on one H200.", "RPBE single point, with a search for lower electronic states, in the DFT code (108 atoms): 25 s on one H200."]}